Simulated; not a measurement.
{"reaction": "SnCl2 + H → SnCl + HCl", "what": "Abstraction in the gas: H takes Cl from Sn.", "about": "One reaction of two uncharged molecules in the gas. The first is a precursor for atomic layer or chemical vapour deposition, a fragment of one or the product of its earlier exchanges, and the other a co-reactant, etchant, by-product or radical that it may meet. Such reactions run where doses overlap, and are only analogues of those on a surface. The reaction was listed by rule, so the same pair may react faster in another way, and its molecules may never have been made. Each is taken as a monomer, though some, such as BH3 and many of Al's, dimerise. Formulas show which atoms are joined, and no multiple bonds.", "method": {"program": "PySCF 2.15.1, in Gaussian basis sets with density fitting. Elements beyond Kr have scalar-relativistic core potentials, and lighter ones no relativity.", "search": "The learned potential OrbMol-v2 searched each molecule's shapes, conformers and spins. It sought the path from random guesses with the bonds half made, and by drawing the free molecules together, and followed each saddle down on both sides. Isomers of one complex are taken to interconvert freely.", "structures": "The lowest few forms of each molecule and the lowest path's saddles were relaxed in ωB97X-D3(BJ), in def2-TZVP with def2-SVP on C and H. So were that path's intermediates, and the reactants' complex and the deepest one where the potential binds them by over 34 kJ/mol, in one whole spin. That functional also gave the harmonic vibrations (by finite differences), the dipoles, the Mayer bond orders and the Hirshfeld charges, whose free atoms are spherical, spin-restricted Hartree–Fock ones.", "energies": "Single points on those structures in def2-TZVPD, with no counterpoise correction. ωB97M-V is the main method, and each molecule has the spin that is lowest in it. Open shells are unrestricted, and so is a singlet saddle, pair's complex or molecule with a partly filled d shell, where ωB97X-D3(BJ) finds that lower. Those states were tested for stability only in that functional, from which the others start. The d⁰ molecules of Cr, Ru and Os were tested too, unless a doubt says otherwise, but are taken as open shells only where all four functionals prefer that by 8 kJ/mol or more, since exact exchange favours it. Other singlet molecules are restricted and untested. r²SCAN has no exact exchange, and usually puts barriers too low. Spin–orbit coupling is left out, but for the levels of free O, OH and halogen atoms, which are from separate first-order PBE0 runs in our DFT code.", "CCSD(T)": "On restricted Hartree–Fock orbitals with a frozen core, in def2-TZVPP, plus MP2's change on going to def2-QZVPP. It isn't extrapolated to a complete basis. Transition metals' outer s and p shells, and the d shells of Ga to Br and In to I, are correlated in these valence bases with no counterpoise correction, which overbinds their saddles and complexes (by up to 26 kJ/mol, or 39%, in a few tests in MP2).", "thermal_terms": "Ideal gases at 1 bar, of rigid rotors with unscaled harmonic vibrations, each in one conformer. The entropy of modes under about 100 cm⁻¹ is damped by Grimme's formula. All the methods share these terms.", "rates": "Transition-state theory from the free reactants over each saddle, with Eckart's tunnelling. That is in series with their meeting, as hard spheres 5 Å across, and with the products' parting, by detailed balance with such a meeting (or for a single product, with its falling apart at kT/h). They're forward rates, in the limit of high pressure, with any complex in a steady state. An error of 10 kJ/mol changes one eightfold at 300 °C. The shared entropies' error can be tenfold too, and isn't in the spread."}, "known_errors": ["Against measurements on small molecules, ωB97M-V missed three of our five marks. Its reaction enthalpies are off by 7 kJ/mol on average (8%) in 27 cases with no transition metal, which passed, and by 20 (24%) in 14 with one, which missed. Its 16 rates of abstraction are off threefold on average, which passed. Its 12 other rates are off twentyfold, and their changes between like cases by 106%, which missed. The worst are its only two of transition metals: Ti(NMe2)4 with NH3 is ten million times too slow, for no known reason, and Fe(CO)4 with H2, which changes spin, 20,000 times too fast. Its 20 activation energies are off by 7 kJ/mol (42%), which missed. In that order CCSD(T), which lacks that Ti case, is off by 6%, 16%, elevenfold, eightfold and 21%. Four more cases have no calculated rate. Nearly all the rates are of silanes and germanes, and none is of Mo, W, Ru, Rh or Ir, nor of an exchange between centres, a silylation, an addition to an oxo or a transfer of O.", "In 47 random cases with a rate, most of them small, a separate search from other random starts gave one over ten times higher in 1 (2%), by 300,000 times, and over ten times lower in 2.", "DFT refines only the potential's lowest saddle for a stage, unless that fails. "], "molecules": {"SnCl2": {"spin": "singlet", "reacting_bonds": ["Sn–Cl 2.35 Å, order 1.01"], "charges_e": ["Sn +0.49"], "dipole_D": 3.31, "symmetry_number": 2}, "H": {"spin": "doublet", "dipole_D": 0.0, "symmetry_number": 1}, "SnCl": {"spin": "doublet", "charges_e": ["Sn +0.26"], "dipole_D": 2.7, "symmetry_number": 1}, "HCl": {"spin": "singlet", "reacting_bonds": ["H–Cl 1.28 Å, order 0.99"], "dipole_D": 1.26, "symmetry_number": 1}}, "reaction_enthalpy_at_298_K_kJ_mol": {"ωB97M-V": -35.2, "PW6B95-D3(BJ)": -26.1, "PBE0-D3(BJ)": -25.5, "r²SCAN-D4": -25.1, "CCSD(T)": -33.9, "range": "10.1 kJ/mol, 35% of their mean size", "signs": "agree"}, "of_which_zero_point_kJ_mol": 15.0, "reaction_entropy_at_298_K_J_mol_K": 20.9, "ωB97M-V_reaction_free_energy_at_1_bar_kJ_mol": {"100 °C": -43.0, "200 °C": -44.9, "300 °C": -46.5, "400 °C": -48.0}, "paths": [{"whole_spin": "doublet", "tries": 264, "path": "The lowest found. A lower one may exist.", "stages": [{"saddle_between": "the reactants' complex and the products' complex, by descents in DFT", "imaginary_mode_cm-1": "580i", "enthalpy_over_the_free_reactants_at_298_K_kJ_mol": {"ωB97M-V": -9.3, "PW6B95-D3(BJ)": -16.5, "PBE0-D3(BJ)": -20.7, "r²SCAN-D4": -32.4, "CCSD(T)": -8.2, "range": "24.2 kJ/mol, 139% of their mean size", "signs": "agree"}, "of_which_zero_point_kJ_mol": 8.9, "entropy_at_298_K_J_mol_K": -90.0, "parting": ["Sn–Cl 2.62 Å, order 0.59"], "forming": ["H–Cl 1.65 Å, order 0.42"], "other_bonds_between_the_two": ["Sn–H 1.97 Å, order 0.51"], "charge_on_the_first_reactants_atoms_e": -0.03, "spin_on_them": 0.79, "structure_Å": "Sn 0.00 0.00 0.00; Cl 2.32 0.01 0.40; Cl -0.13 -2.57 -0.51; H 0.05 -1.27 -1.51"}], "lowest_complexes_found": [{"what": "the reactants' complex", "enthalpy_over_the_free_reactants_at_298_K_kJ_mol": {"ωB97M-V": -105.7, "PW6B95-D3(BJ)": -96.7, "PBE0-D3(BJ)": -102.6, "r²SCAN-D4": -111.5, "range": "14.8 kJ/mol, 14% of their mean size", "signs": "agree"}, "entropy_at_298_K_J_mol_K": -97.7, "parting": ["Sn–Cl 2.32 Å, order 1.00"], "forming": ["H–Cl 3.27 Å, order 0.03"], "other_bonds_between_the_two": ["Sn–H 1.73 Å, order 0.89"], "charge_on_the_first_reactants_atoms_e": 0.05, "spin_on_them": 0.86}]}], "rates": {"°C": [100, 200, 300, 400], "log10_rate_constant_cm3_per_molecule_and_s": {"ωB97M-V": [-9.9, -10.0, -10.0, -10.1], "PW6B95-D3(BJ)": [-9.0, -9.3, -9.4, -9.5], "PBE0-D3(BJ)": [-8.8, -9.0, -9.1, -9.3], "r²SCAN-D4": [-8.7, -8.6, -8.7, -8.7], "CCSD(T)": [-10.0, -10.1, -10.1, -10.2], "range": [1.3, 1.5, 1.4, 1.5]}, "ωB97M-V_log10_chance_per_collision": [-1.2, -1.4, -1.5, -1.6], "ωB97M-V_limited_at_300_°C_by": "a saddle", "ωB97M-V_tunnelling_factor_at_the_highest_saddle": [1.0, 1.0, 1.0, 1.0]}, "doubts": ["Some of these results are doubtful; see the notes after them."], "notes_on_the_results": {"doubts": ["Its highest saddle lies below the free reactants in electronic energy, where transition-state theory overstates the rate. No barrier was sought on the way into the complex before it."]}, "run_times": ["search over shapes, conformers and spins, with the learned potential OrbMol-v2, 3 runs (2 to 3 atoms): 9 to 10 s each on 4 vCPUs (AMD EPYC).", "ωB97X-D3(BJ) relaxations and vibrations, and single points in four functionals, in PySCF, 4 runs (1 to 3 atoms): 3 to 57 s each on 4 vCPUs (AMD EPYC).", "search for a reaction's path, with the learned potential OrbMol-v2, 2 runs (4 atoms): 71 to 154 s each on 16 vCPUs (AMD EPYC).", "ωB97X-D3(BJ) saddle search and vibrations, and single points in four functionals, in PySCF (4 atoms): 408 s on 4 vCPUs (AMD EPYC).", "ωB97X-D3(BJ) relaxation of a complex, its vibrations, and single points in four functionals, in PySCF (4 atoms): 117 s on 4 vCPUs (AMD EPYC).", "CCSD(T) in a triple-zeta basis, and MP2 in that and a quadruple-zeta one, in PySCF (4 atoms): 134 s on 8 vCPUs (AMD EPYC).", "CCSD(T) in a triple-zeta basis, and MP2 in that and a quadruple-zeta one, in PySCF, 4 runs (1 to 3 atoms): 2 to 63 s each on 4 vCPUs (AMD EPYC)."]}